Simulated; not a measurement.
{"formula": "Mn4FeCo10Si5", "space_group": "R-3m", "property": "magnetic ground state among collinear orders", "method": {"name": "r²SCAN", "program": "dft", "known_error": "On metals of V to Ni other than oxides and halides in our tests, it told rightly whether a magnet has a net moment or is an antiferromagnet in 82 of 96, made strong magnets' net moments 14% too large on average, and gave moments to 13 of 22 that have no magnetic order. Its competing phases and elements may have used any of our builds. Put on one zero, their energies agreed within 0.13 meV per atom in nine of ten, but about one magnetic run in fifty ended in another state."}, "notes": ["The moments are spins alone, and a site's is that within a sphere whose radius is about 0.4 of its atom's shortest bond.", "A label such as Mn1 counts that element's sites, in the structure's order.", "The polarisation is averaged over about 0.1 eV.", "r²SCAN can give a metal moments that are too large, or that the real one lacks, and can choose the wrong order."], "caution": "Some of these results are doubtful; see the notes after them.", "values": {"magnetic_order": "ferromagnetic", "kind_of_order_is_decided_in_this_method": true, "net_moment_μB_per_formula_unit": 26.0, "magnetisation_T": 1.39, "site_moments_μB": {"Mn1": 3.09, "Mn2": 3.15, "Fe": 2.99, "Co1": 1.21, "Co2": 1.09, "Co3": 1.13, "Co4": 1.33, "Co5": 1.11, "Si1": -0.07, "Si2": -0.06, "Si3": -0.04}, "spin_polarisation_at_fermi_level_percent": 100, "whole_band_gap_of_the_insulating_spin_eV": 1.11, "list_of_orders": [{"order": "parallel spins", "energy_meV_per_magnetic_atom": 0}, {"order": "spins opposed in none of the Co1–Fe pairs at 2.38 Å, none of the Co4–Fe pairs at 2.41 Å, 1/4 of the Co2–Mn1 pairs at 2.42 Å and none of the Co5–Mn2 pairs at 2.42 Å", "energy_meV_per_magnetic_atom": 38}, {"order": "spins opposed in none of the Co1–Fe pairs at 2.38 Å, none of the Co4–Fe pairs at 2.41 Å, none of the Co2–Mn1 pairs at 2.42 Å and all of the Co5–Mn2 pairs at 2.42 Å", "energy_meV_per_magnetic_atom": 79}, {"order": "spins opposed in all of the Co1–Fe pairs at 2.38 Å, none of the Co4–Fe pairs at 2.41 Å, none of the Co2–Mn1 pairs at 2.42 Å and none of the Co5–Mn2 pairs at 2.42 Å", "energy_meV_per_magnetic_atom": 84}]}, "structure": {"cell": {"a": 3.951, "c": 48.388}, "sites": [["Mn", "6c", 0, 0, 0.2], ["Mn", "6c", 0, 0, 0.4], ["Fe", "3a", 0, 0, 0], ["Co", "6c", 0, 0, 0.0493], ["Co", "6c", 0, 0, 0.15], ["Co", "6c", 0, 0, 0.25], ["Co", "6c", 0, 0, 0.3493], ["Co", "6c", 0, 0, 0.45], ["Si", "3b", 0, 0, 0.5], ["Si", "6c", 0, 0, 0.1001], ["Si", "6c", 0, 0, 0.2993]], "relaxed_in": "r²SCAN", "starting_structure": "a guess, made by putting other elements into another crystal's structure, and relaxing or resizing it with learned potentials"}, "ground_state": {"method": "r²SCAN", "program": "dft", "energy_above_hull_meV_per_atom": 0}, "notes_on_the_results": {"notes": ["By their coarse meshes of k-points, the list's energies can be several meV off.", "This is the lowest state found from 51 collinear starts. The list's distances and energies, per Mn or Fe or Co atom, are from rougher runs with fewer k-points, on the structure relaxed from parallel spins. With the two compared states relaxed and with the full k-points, the best other state lies 33 meV per Mn or Fe or Co atom higher. The list leaves out further states, from +116 up.", "It is a half-metal, with its gap in the minority spin."]}}